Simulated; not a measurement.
{"material": "P6/mmm YSi₂(11-20) on P-3m1 La₂O₃(01-11)", "family": "metals on semiconductors and insulators", "design": {"substrate": "La2O3", "film": "YSi2 P6/mmm", "fit": 1}, "method": "One abrupt interface between two stoichiometric slabs in vacuum, at 0 K, with the film strained to the substrate. Indices are on the axes of each space group's standard setting. Each crystal was relaxed beforehand in r²SCAN+rVV10 in VASP. The learned potential PET-MAD ranked its faces and endings, and with D3 chose the arrangement, and but for magnetic metals and some other magnets set the film's thinning and inner displacements and each slab's far face, which DFT holds as they are. r²SCAN+rVV10 in our DFT code (PAW, 480 eV, dipole correction) relaxed up to 6 Å on each side of the interface, and the same atoms of each slab alone, for up to three pairs of endings. The values are those of the pair with the highest work of separation less the cost of its two cuts, which is the potential's less what the bare slabs gain in DFT. Band edges are those of the unstrained bulk crystals in HSE06, plus any spin–orbit shift from r²SCAN in VASP, lined up by the atoms' potentials in each slab's middle, and followed to the interface along any field there.", "check_against_measurements": {"summary": "The barriers were compared with published measurements on 249 pairs, whatever face was measured and with a pair's two barriers related by its measured gap, and were 0.45 eV off for electrons and 0.53 for holes (root mean square), with the largest misses on wide gaps. Their differences between two substrates under one metal beat predicting none, though for electrons only narrowly without the gaps of over 5 eV, but those between two metals on one substrate didn't: they were 0.44 eV off against 0.38, though 70% of those measured at 0.2 eV or more had the right sign. The works were compared with those of 62 pairs, mostly from liquid drops on ceramics or glass and then raised by 28% (the median by which the solid metals' calculated surface energies exceed their liquids' measured surface tensions), and were 0.76 J/m² too high on average, most of all on nitrides, SiC and diamond, and their differences were worse than predicting none (1.04 against 0.54 J/m²). The dipole is unchecked. Where two metals' barriers were calculated to differ by 0.65 eV or more, the measured difference was typically a third of that, so a ranking of metals is the calculation's, and may not hold in real contacts. The 25 electron barriers that were calculated at 0.6 eV or less, with 1.5 eV or more for holes, were 0.5 eV too low on average. About a fifth of the library was added after this comparison: most of its magnets, ordered alloys and semimetals, every crystal of over 24 atoms, and those with Pr, Nd or a noble gas. Eleven electron barriers with those metals, seven of them Cr's, were then 0.77 eV off, or 0.43 without Cr on BN, which was 2.2 eV too low. Three more were stopped unfinished.", "properties": {"electron barrier": {"bar": "missed, with an error in a change of substrate of 0.63 eV, against a bar of 0.40 and 1.31 for predicting no change", "least_change_taken_as_resolved": "0.65 eV"}, "hole barrier": {"bar": "missed, with an error in a change of substrate of 0.80 eV, against a bar of 0.40 and 1.71 for predicting no change", "least_change_taken_as_resolved": "0.8 eV"}}, "failed": {"a barrier's change between two metals on one substrate": "an error of 0.44 eV, against a bar of 0.40 and 0.38 for predicting no change", "work of separation": "an error in a change of 1.04 J/m², against a bar of 0.45 and 0.54 for predicting no change"}}, "known_limit": "Against measurements of liquid metals on crystals with a gap, this method's works of separation did worse than predicting no change. They are those of ideal, clean faces, and can be many times the measured ones, above all on diamond, SiC and nitrides.", "warnings": ["Nothing tests how far the two crystals would react in time, or whether this interface could be grown. Other faces, endings or oxygen contents can give very different values."], "substrate": {"formula": "La2O3", "space_group": "P-3m1", "lattice_lengths_A": [3.924, 3.924, 6.077], "face": "(01-11)", "cells_in_the_ending": 1, "outer_planes_before_relaxing": "O, LaO at 0.8 Å, La at 1.2 Å, O at 1.9 Å", "on_the_relaxed_bare_face": "each element's outermost atom lies at a depth of 0.0 Å for O and 0.6 Å for La", "hse06_gap_eV": 5.27, "r2scan_rvv10_gap_without_spin_orbit_coupling_eV": 4.18, "spin_orbit_coupling_included": true, "bare_ionisation_energy_eV": 5.92, "bare_electron_affinity_eV": 0.65}, "film": {"formula": "YSi2", "space_group": "P6/mmm", "lattice_lengths_A": [4.067, 4.067, 3.975], "face": "(11-20)", "cells_in_the_ending": 1, "outer_planes_before_relaxing": "YSi₂, YSi₂ at 2.0 Å", "on_the_relaxed_bare_face": "each element's outermost atom lies at a depth of 0.0 Å for Si and 0.3 Å for Y", "note": "The lattice lengths are the unstrained crystal's, and the bare levels the strained film's.", "bare_work_function_eV": 3.79}, "fit": "2 cells of YSi₂(11-20) on 2 of La₂O₃(01-11), with [0001] along [2-1-10], in 54.6 Å² and 106 atoms; the film is strained by −1.1% and −1.3% in the plane and +1.5% along its normal", "values": {"electron_barrier_eV": 2.01, "hole_barrier_eV": 3.26, "work_of_separation_J_per_m2": 1.32, "shortest_distance_across_A": 2.17, "interface_dipole_eV": 1.13}, "standard_errors": {}, "definitions": {"electron_barrier_eV": "The substrate's conduction edge less the Fermi level.", "hole_barrier_eV": "The Fermi level less the substrate's valence edge.", "work_of_separation_J_per_m2": "The energy to part the interface into two relaxed slabs, with the film still strained.", "shortest_distance_across_A": "The shortest distance between an atom of the substrate and one of the film.", "interface_dipole_eV": "How far joining raises the film's levels against the substrate's, from where a common vacuum level puts them."}, "search": ["the learned potential PET-MAD, with D3's dispersion, relaxed 32 placings, and has a work of separation of 1.38 J/m² for this one", "La₂O₃ ends, before relaxing and in one cell of its face, in O, LaO at 0.8 Å, La at 1.2 Å, O at 1.9 Å", "YSi₂ ends, before relaxing and in one cell of its face, in YSi₂, YSi₂ at 2.0 Å"], "other_endings": [], "bonding": "shortest distance across 2.17 Å (Y–O, the film's atom first); contacts within 1.17 times their covalent radii and 0.7 Å of both atoms' shortest: Y–O 3.7 per nm² at 2.17 Å, Si–La 7.3 per nm² at 3.26–3.54 Å", "structure": {"cell_A": [[3.924, 0.0, 0.0], [0.0, 13.926, 0.0], [0.0, 0.0, 46.08]], "symbols": "O La O La O O La O La O O La O La O O La O La O O La O La O O La O La O O La O La O O La O La O O La O La O O La O La O O La O La O O La O La O O La O La O O La O La O Y Si Si Y Si Si Y Si Si Y Si Si Y Si Si Y Si Si Y Si Si Y Si Si Y Si Si Y Si Si Y Si Si Y Si Si", "substrate_atoms": 70, "positions_from_the_learned_potential_A": [[1.96, 5.97, 7.02], [3.92, 4.84, 7.6], [1.97, 2.83, 8.03], [3.92, 1.05, 8.16], [1.96, 13.87, 8.81], [0.0, 4.35, 9.88], [1.96, 3.18, 10.5], [3.92, 1.31, 10.71], [0.0, 6.43, 11.09], [1.96, 5.31, 11.73], [1.96, 2.65, 12.83], [0.0, 1.53, 13.49], [0.0, 6.63, 13.76], [1.96, 4.78, 14.02], [0.0, 3.65, 14.68], [3.92, 0.99, 15.79], [0.0, 6.83, 16.46], [1.96, 4.98, 16.72], [3.92, 3.12, 16.98], [1.96, 1.99, 17.65], [3.92, 6.3, 18.76], [1.96, 5.17, 19.43], [0.0, 3.32, 19.69], [1.96, 1.46, 19.95], [0.0, 0.34, 20.62], [2.12, 4.62, 21.72], [0.16, 3.49, 22.42], [2.17, 1.76, 22.82], [2.16, 6.75, 22.9], [0.19, 5.59, 23.54], [0.37, 3.09, 24.83], [2.36, 2.02, 25.5], [3.61, 13.91, 25.39], [0.46, 5.31, 25.82], [2.47, 4.12, 26.72], [3.92, 12.93, 7.02], [1.96, 11.8, 7.6], [0.0, 9.79, 8.03], [1.96, 8.01, 8.16], [3.92, 6.9, 8.81], [1.96, 11.31, 9.88], [3.92, 10.14, 10.5], [1.96, 8.27, 10.71], [1.96, 13.4, 11.09], [0.0, 12.28, 11.73], [3.92, 9.62, 12.83], [1.96, 8.49, 13.49], [1.96, 13.6, 13.76], [3.92, 11.74, 14.02], [1.96, 10.62, 14.68], [1.96, 7.96, 15.79], [1.96, 13.79, 16.46], [0.0, 11.94, 16.72], [1.96, 10.09, 16.98], [0.0, 8.96, 17.65], [1.96, 13.26, 18.76], [0.0, 12.13, 19.43], [1.96, 10.28, 19.69], [3.92, 8.43, 19.95], [1.96, 7.3, 20.62], [3.77, 11.58, 21.72], [1.8, 10.45, 22.42], [3.72, 8.72, 22.83], [3.72, 13.71, 22.9], [1.77, 12.56, 23.54], [1.6, 10.05, 24.83], [3.53, 8.99, 25.49], [2.29, 6.94, 25.39], [1.49, 12.28, 25.82], [3.42, 11.08, 26.72], [2.94, 7.46, 38.8], [0.98, 9.73, 39.06], [0.99, 5.18, 39.06], [2.94, 10.93, 36.97], [0.98, 6.26, 36.96], [0.98, 8.64, 36.96], [2.95, 7.45, 34.91], [0.99, 9.77, 34.92], [0.98, 5.12, 34.92], [2.96, 10.92, 32.9], [0.98, 6.3, 32.91], [0.98, 8.63, 32.88], [2.93, 7.46, 30.89], [1.03, 9.75, 30.81], [0.92, 5.14, 30.89], [3.09, 10.97, 28.84], [0.89, 6.3, 28.88], [1.09, 8.63, 28.74], [2.94, 0.49, 38.8], [0.98, 2.76, 39.06], [0.99, 12.14, 39.06], [2.94, 3.97, 36.97], [0.98, 13.22, 36.96], [0.98, 1.68, 36.96], [2.95, 0.49, 34.91], [0.99, 2.81, 34.92], [0.98, 12.09, 34.92], [2.93, 3.96, 32.9], [1.0, 13.26, 32.91], [0.98, 1.66, 32.88], [2.96, 0.5, 30.89], [0.94, 2.78, 30.8], [1.04, 12.11, 30.89], [2.81, 4.01, 28.84], [1.08, 13.26, 28.88], [0.89, 1.67, 28.73]], "relaxed_positions_A": [[1.96, 5.97, 7.02], [3.92, 4.84, 7.6], [1.97, 2.83, 8.03], [3.92, 1.05, 8.16], [1.96, 13.87, 8.81], [0.0, 4.35, 9.88], [1.96, 3.18, 10.5], [3.92, 1.31, 10.71], [0.0, 6.43, 11.09], [1.96, 5.31, 11.73], [1.96, 2.65, 12.83], [0.0, 1.53, 13.49], [0.0, 6.63, 13.76], [1.96, 4.78, 14.02], [0.0, 3.65, 14.68], [3.92, 0.99, 15.79], [0.0, 6.83, 16.46], [1.96, 4.98, 16.72], [3.92, 3.12, 16.98], [1.96, 1.99, 17.65], [3.92, 6.3, 18.76], [1.96, 5.17, 19.43], [0.0, 3.32, 19.69], [1.96, 1.46, 19.95], [0.0, 0.34, 20.62], [2.11, 4.6, 21.71], [0.16, 3.47, 22.44], [2.14, 1.72, 22.77], [2.16, 6.73, 22.92], [0.18, 5.57, 23.56], [0.36, 3.04, 24.84], [2.35, 1.99, 25.57], [3.62, 13.9, 25.4], [0.46, 5.27, 25.85], [2.48, 4.09, 26.76], [3.92, 12.93, 7.02], [1.96, 11.8, 7.6], [0.0, 9.79, 8.03], [1.96, 8.01, 8.16], [3.92, 6.9, 8.81], [1.96, 11.31, 9.88], [3.92, 10.14, 10.5], [1.96, 8.27, 10.71], [1.96, 13.4, 11.09], [0.0, 12.28, 11.73], [3.92, 9.62, 12.83], [1.96, 8.49, 13.49], [1.96, 13.6, 13.76], [3.92, 11.74, 14.02], [1.96, 10.62, 14.68], [1.96, 7.96, 15.79], [1.96, 13.79, 16.46], [0.0, 11.94, 16.72], [1.96, 10.09, 16.98], [0.0, 8.96, 17.65], [1.96, 13.26, 18.76], [0.0, 12.13, 19.43], [1.96, 10.28, 19.69], [3.92, 8.43, 19.95], [1.96, 7.3, 20.62], [3.78, 11.56, 21.71], [1.81, 10.43, 22.44], [3.74, 8.68, 22.77], [3.73, 13.7, 22.92], [1.78, 12.54, 23.56], [1.6, 10.0, 24.84], [3.54, 8.95, 25.57], [2.27, 6.93, 25.4], [1.5, 12.23, 25.85], [3.41, 11.05, 26.76], [2.94, 7.48, 38.82], [0.98, 9.75, 39.08], [0.98, 5.2, 39.08], [2.94, 10.95, 37.0], [0.98, 6.28, 36.99], [0.98, 8.66, 36.98], [2.94, 7.47, 34.93], [0.99, 9.79, 34.95], [0.98, 5.14, 34.95], [2.96, 10.95, 32.95], [0.98, 6.33, 32.94], [0.98, 8.63, 32.91], [2.93, 7.47, 30.94], [1.03, 9.77, 30.86], [0.93, 5.14, 30.93], [3.08, 10.96, 28.9], [0.9, 6.3, 28.91], [1.09, 8.63, 28.77], [2.94, 0.51, 38.82], [0.98, 2.78, 39.08], [0.98, 12.16, 39.08], [2.94, 3.99, 37.0], [0.98, 13.24, 36.99], [0.98, 1.7, 36.98], [2.94, 0.5, 34.93], [0.99, 2.83, 34.95], [0.98, 12.11, 34.95], [2.93, 3.98, 32.95], [0.99, 13.3, 32.94], [0.98, 1.67, 32.91], [2.96, 0.5, 30.94], [0.94, 2.8, 30.85], [1.04, 12.1, 30.93], [2.81, 4.0, 28.9], [1.07, 13.26, 28.91], [0.88, 1.67, 28.77]], "largest_force_eV_per_A": 0.053}, "run_times": ["structure search with the learned potential PET-MAD and D3 (106 atoms): 181 s on 16 vCPUs (AMD EPYC).", "r²SCAN+rVV10 potentials and edges of a bulk crystal in our DFT code (5 atoms): 6 s on 16 vCPUs (AMD EPYC).", "HSE06 band edges of a bulk crystal in our DFT code (5 atoms): 7 s on 16 vCPUs (AMD EPYC).", "r²SCAN+rVV10 relaxation of a slab in our DFT code, 3 runs (36 to 106 atoms): 35 to 299 s each on 16 vCPUs (AMD EPYC, Intel Xeon).", "r²SCAN+rVV10 single point of a slab in our DFT code, 3 runs (36 to 106 atoms): 23 to 175 s each on 16 vCPUs (AMD EPYC, Intel Xeon)."]}